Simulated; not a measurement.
{"material": "P4/nmm Ta₂Se(001) on P4₂/mnm TiO₂(100)", "family": "metals on semiconductors and insulators", "design": {"substrate": "TiO2", "film": "Ta2Se", "fit": 1}, "method": "One abrupt interface between two stoichiometric slabs in vacuum, at 0 K, with the film strained to the substrate. Indices are on the axes of each space group's standard setting. Each crystal was relaxed beforehand in r²SCAN+rVV10 in VASP. The learned potential PET-MAD ranked its faces and endings, and with D3 chose the arrangement, and but for magnetic metals and some other magnets set the film's thinning and inner displacements and each slab's far face, which DFT holds as they are. r²SCAN+rVV10 in our DFT code (PAW, 480 eV, dipole correction) relaxed up to 6 Å on each side of the interface, and the same atoms of each slab alone, for up to three pairs of endings. The values are those of the pair with the highest work of separation less the cost of its two cuts, which is the potential's less what the bare slabs gain in DFT. Band edges are those of the unstrained bulk crystals in HSE06, plus any spin–orbit shift from r²SCAN in VASP, lined up by the atoms' potentials in each slab's middle, and followed to the interface along any field there.", "check_against_measurements": {"summary": "The barriers were compared with published measurements on 249 pairs, whatever face was measured and with a pair's two barriers related by its measured gap, and were 0.45 eV off for electrons and 0.53 for holes (root mean square), with the largest misses on wide gaps. Their differences between two substrates under one metal beat predicting none, though for electrons only narrowly without the gaps of over 5 eV, but those between two metals on one substrate didn't: they were 0.44 eV off against 0.38, though 70% of those measured at 0.2 eV or more had the right sign. The works were compared with those of 62 pairs, mostly from liquid drops on ceramics or glass and then raised by 28% (the median by which the solid metals' calculated surface energies exceed their liquids' measured surface tensions), and were 0.76 J/m² too high on average, most of all on nitrides, SiC and diamond, and their differences were worse than predicting none (1.04 against 0.54 J/m²). The dipole is unchecked. Where two metals' barriers were calculated to differ by 0.65 eV or more, the measured difference was typically a third of that, so a ranking of metals is the calculation's, and may not hold in real contacts. The 25 electron barriers that were calculated at 0.6 eV or less, with 1.5 eV or more for holes, were 0.5 eV too low on average. About a fifth of the library was added after this comparison: most of its magnets, ordered alloys and semimetals, every crystal of over 24 atoms, and those with Pr, Nd or a noble gas. Eleven electron barriers with those metals, seven of them Cr's, were then 0.77 eV off, or 0.43 without Cr on BN, which was 2.2 eV too low. Three more were stopped unfinished.", "properties": {"electron barrier": {"bar": "missed, with an error in a change of substrate of 0.63 eV, against a bar of 0.40 and 1.31 for predicting no change", "least_change_taken_as_resolved": "0.65 eV"}, "hole barrier": {"bar": "missed, with an error in a change of substrate of 0.80 eV, against a bar of 0.40 and 1.71 for predicting no change", "least_change_taken_as_resolved": "0.8 eV"}}, "failed": {"a barrier's change between two metals on one substrate": "an error of 0.44 eV, against a bar of 0.40 and 0.38 for predicting no change", "work of separation": "an error in a change of 1.04 J/m², against a bar of 0.45 and 0.54 for predicting no change"}}, "known_limit": "Against measurements of liquid metals on crystals with a gap, this method's works of separation did worse than predicting no change. They are those of ideal, clean faces, and can be many times the measured ones, above all on diamond, SiC and nitrides.", "warnings": ["Nothing tests how far the two crystals would react in time, or whether this interface could be grown. Other faces, endings or oxygen contents can give very different values."], "caution": "Some of these results are doubtful; see the notes after them.", "substrate": {"formula": "TiO2", "space_group": "P4_2/mnm", "lattice_lengths_A": [4.587, 4.587, 2.957], "face": "(100)", "cells_in_the_ending": 1, "outer_planes_before_relaxing": "O, Ti at 0.9 Å, O at 1.8 Å, O at 2.3 Å", "on_the_relaxed_bare_face": "each element's outermost atom lies at a depth of 0.0 Å for O and 1.0 Å for Ti", "hse06_gap_eV": 3.37, "r2scan_rvv10_gap_without_spin_orbit_coupling_eV": 2.21, "spin_orbit_coupling_included": false, "bare_ionisation_energy_eV": 8.38, "bare_electron_affinity_eV": 5.0}, "film": {"formula": "Ta2Se", "space_group": "P4/nmm", "lattice_lengths_A": [3.366, 3.366, 9.98], "face": "(001)", "cells_in_the_ending": 1, "outer_planes_before_relaxing": "Se, Ta at 1.2 Å, Ta at 2.8 Å", "on_the_relaxed_bare_face": "each element's outermost atom lies at a depth of 0.0 Å for Se and 1.2 Å for Ta", "note": "The lattice lengths are the unstrained crystal's, and the bare levels the strained film's.", "bare_work_function_eV": 3.73}, "fit": "6 cells of Ta₂Se(001) on 5 of TiO₂(100), with [120] along [012], in 67.8 Å² and 192 atoms; the film is strained by +1.6% and −1.8% in the plane and +0.4% along its normal", "values": {"electron_barrier_eV": 0.47, "hole_barrier_eV": 2.9, "work_of_separation_J_per_m2": 0.36, "shortest_distance_across_A": 2.9, "interface_dipole_eV": -1.74}, "standard_errors": {"electron_barrier_eV": 0.2, "hole_barrier_eV": 0.2, "interface_dipole_eV": 0.2}, "definitions": {"electron_barrier_eV": "The substrate's conduction edge less the Fermi level.", "hole_barrier_eV": "The Fermi level less the substrate's valence edge.", "work_of_separation_J_per_m2": "The energy to part the interface into two relaxed slabs, with the film still strained.", "shortest_distance_across_A": "The shortest distance between an atom of the substrate and one of the film.", "interface_dipole_eV": "How far joining raises the film's levels against the substrate's, from where a common vacuum level puts them.", "standard_errors": "Rough allowances for tied endings, a field in a slab, charge in r²SCAN's bands or a semimetal's gap on the k-mesh. They aren't statistical, and leave out the method's own error."}, "search": ["the learned potential PET-MAD, with D3's dispersion, relaxed 32 placings, and has a work of separation of 0.54 J/m² for this one", "TiO₂ ends, before relaxing and in one cell of its face, in O, Ti at 0.9 Å, O at 1.8 Å, O at 2.3 Å", "Ta₂Se ends, before relaxing and in one cell of its face, in Se, Ta at 1.2 Å, Ta at 2.8 Å"], "other_endings": [], "bonding": "shortest distance across 2.90 Å (Se–O, the film's atom first); contacts within 1.17 times their covalent radii and 0.7 Å of both atoms' shortest: none", "structure": {"cell_A": [[-5.915, 4.587, 0.0], [-2.957, -9.175, 0.0], [0.0, 0.0, 51.2]], "symbols": "O Ti O O Ti O O Ti O O Ti O O Ti O O Ti O O Ti O O Ti O O Ti O O Ti O O Ti O O Ti O O Ti O O Ti O O Ti O O Ti O O Ti O O Ti O O Ti O O Ti O O Ti O O Ti O O Ti O O Ti O O Ti O O Ti O O Ti O O Ti O O Ti O O Ti O O Ti O O Ti O O Ti O O Ti O O Ti O O Ti O O Ti O O Ti O O Ti O O Ti O Se Ta Ta Ta Ta Se Se Ta Ta Ta Ta Se Se Ta Ta Ta Ta Se Se Ta Ta Ta Ta Se Se Ta Ta Ta Ta Se Se Ta Ta Ta Ta Se Se Ta Ta Ta Ta Se Se Ta Ta Ta Ta Se Se Ta Ta Ta Ta Se Se Ta Ta Ta Ta Se Se Ta Ta Ta Ta Se Se Ta Ta Ta Ta Se", "substrate_atoms": 120, "positions_from_the_learned_potential_A": [[-5.92, -2.87, 6.69], [-4.44, -2.38, 7.67], [-5.91, -1.17, 8.45], [-4.44, -3.58, 9.04], [-5.92, -4.62, 9.91], [-4.44, -0.85, 10.8], [-5.91, -3.14, 11.32], [-4.44, -2.29, 12.22], [-5.91, -1.4, 13.12], [-4.44, -3.69, 13.62], [-5.91, -4.59, 14.52], [-4.44, -0.9, 15.41], [-5.91, -3.19, 15.91], [-4.44, -2.29, 16.81], [-5.91, -1.4, 17.71], [-4.44, -3.69, 18.21], [-5.91, -4.59, 19.1], [-4.44, -0.84, 20.04], [-5.92, -3.14, 20.54], [-4.43, -2.31, 21.4], [-5.91, -1.29, 22.32], [-4.43, -3.48, 22.88], [-5.91, -4.66, 23.64], [-4.43, -0.54, 24.68], [-5.92, 1.71, 6.69], [-4.44, 2.21, 7.67], [-5.91, 3.41, 8.45], [-4.44, 1.0, 9.04], [-5.92, -0.03, 9.91], [-7.39, -5.44, 10.8], [-5.91, 1.45, 11.32], [-4.44, 2.29, 12.22], [-5.91, 3.19, 13.12], [-4.44, 0.9, 13.62], [-5.91, 0.0, 14.52], [-7.39, -5.49, 15.41], [-5.91, 1.4, 15.91], [-4.44, 2.29, 16.81], [-5.91, 3.19, 17.71], [-4.44, 0.9, 18.21], [-5.91, 0.0, 19.1], [-7.39, -5.42, 20.03], [-5.91, 1.45, 20.54], [-4.43, 2.27, 21.39], [-5.92, 3.3, 22.3], [-4.44, 1.12, 22.88], [-5.91, -0.06, 23.65], [-7.4, -5.19, 24.62], [-2.96, -2.87, 6.69], [-1.48, -2.38, 7.67], [-2.95, -1.17, 8.45], [-1.48, -3.58, 9.04], [-2.97, -4.62, 9.91], [-1.48, -0.85, 10.8], [-2.96, -3.14, 11.32], [-1.48, -2.29, 12.22], [-2.96, -1.4, 13.12], [-1.48, -3.69, 13.62], [-2.96, -4.59, 14.52], [-1.48, -0.9, 15.41], [-2.96, -3.19, 15.91], [-1.48, -2.29, 16.81], [-2.96, -1.4, 17.71], [-1.48, -3.69, 18.21], [-2.96, -4.59, 19.1], [-1.48, -0.84, 20.03], [-2.96, -3.13, 20.54], [-1.48, -2.31, 21.4], [-2.96, -1.29, 22.32], [-1.48, -3.47, 22.88], [-2.96, -4.64, 23.65], [-1.47, -0.51, 24.66], [-2.96, 1.71, 6.69], [-4.44, -6.96, 7.67], [-5.91, -5.76, 8.45], [-1.48, 1.0, 9.04], [-2.97, -0.03, 9.91], [-4.44, -5.44, 10.8], [-2.96, 1.45, 11.32], [-4.44, -6.88, 12.22], [-5.91, -5.98, 13.12], [-1.48, 0.9, 13.62], [-2.96, 0.0, 14.52], [-4.44, -5.49, 15.41], [-2.96, 1.4, 15.91], [-4.44, -6.88, 16.81], [-5.91, -5.98, 17.71], [-1.48, 0.9, 18.21], [-2.96, 0.0, 19.1], [-4.44, -5.42, 20.03], [-2.96, 1.45, 20.53], [-4.43, -6.89, 21.4], [-5.91, -5.87, 22.3], [-1.49, 1.12, 22.87], [-2.96, -0.05, 23.65], [-4.44, -5.11, 24.7], [-2.96, -7.46, 6.69], [-7.4, -2.38, 7.67], [-2.95, -5.76, 8.45], [-7.39, -3.58, 9.04], [-5.92, 4.55, 9.91], [-7.39, -0.85, 10.8], [-2.96, -7.72, 11.32], [-7.39, -2.29, 12.22], [-2.96, -5.98, 13.12], [-7.39, -3.69, 13.62], [0.0, 0.0, 14.52], [-7.39, -0.9, 15.41], [-2.96, -7.78, 15.91], [-7.39, -2.29, 16.81], [-2.96, -5.98, 17.71], [-7.39, -3.69, 18.21], [0.0, 0.0, 19.1], [-7.4, -0.83, 20.04], [-2.95, -7.72, 20.54], [-7.39, -2.31, 21.4], [-2.96, -5.87, 22.33], [-7.39, -3.46, 22.91], [-5.91, 4.53, 23.62], [-7.39, -0.52, 24.68], [-6.46, -2.22, 44.51], [-7.2, -4.51, 43.29], [-6.45, -2.22, 41.69], [-7.19, -4.51, 40.17], [-6.45, -2.22, 38.54], [-7.19, -4.51, 37.32], [-6.46, -2.22, 34.52], [-7.19, -4.51, 33.3], [-6.45, -2.22, 31.67], [-7.19, -4.51, 30.17], [-6.45, -2.21, 28.54], [-7.2, -4.5, 27.37], [-4.98, 2.37, 44.51], [-5.72, 0.07, 43.29], [-4.97, 2.37, 41.69], [-5.71, 0.08, 40.17], [-4.97, 2.37, 38.54], [-5.72, 0.08, 37.32], [-4.98, 2.37, 34.52], [-5.71, 0.08, 33.3], [-4.98, 2.37, 31.67], [-5.71, 0.08, 30.16], [-4.97, 2.37, 28.54], [-5.73, 0.08, 27.34], [-3.5, -8.33, 44.51], [-1.28, -1.46, 43.29], [-3.5, -8.33, 41.69], [-1.28, -1.45, 40.17], [-3.5, -8.33, 38.54], [-1.28, -1.45, 37.32], [-3.5, -8.34, 34.52], [-1.28, -1.45, 33.3], [-3.5, -8.33, 31.67], [-1.28, -1.45, 30.17], [-3.5, -8.33, 28.54], [-1.28, -1.46, 27.36], [-4.98, -5.27, 44.51], [-2.76, 1.6, 43.29], [-4.97, -5.27, 41.69], [-2.76, 1.61, 40.17], [-4.97, -5.28, 38.54], [-2.76, 1.6, 37.32], [-4.98, -5.28, 34.52], [-2.76, 1.61, 33.3], [-4.98, -5.28, 31.67], [-2.76, 1.61, 30.15], [-4.97, -5.28, 28.53], [-2.76, 1.61, 27.28], [-2.02, -3.75, 44.51], [-2.76, -6.04, 43.29], [-2.02, -3.75, 41.69], [-2.76, -6.04, 40.17], [-2.02, -3.75, 38.54], [-2.76, -6.04, 37.32], [-2.02, -3.75, 34.52], [-2.76, -6.04, 33.3], [-2.02, -3.75, 31.67], [-2.76, -6.04, 30.15], [-2.03, -3.75, 28.54], [-2.76, -6.04, 27.33], [-3.5, -0.69, 44.51], [-4.24, -2.98, 43.29], [-3.5, -0.69, 41.69], [-4.24, -2.98, 40.17], [-3.5, -0.69, 38.54], [-4.24, -2.98, 37.32], [-3.5, -0.69, 34.52], [-4.24, -2.98, 33.3], [-3.5, -0.69, 31.67], [-4.24, -2.98, 30.15], [-3.5, -0.68, 28.53], [-4.24, -2.97, 27.3]], "relaxed_positions_A": [[-5.92, -2.87, 6.69], [-4.44, -2.38, 7.67], [-5.91, -1.17, 8.45], [-4.44, -3.58, 9.04], [-5.92, -4.62, 9.91], [-4.44, -0.85, 10.8], [-5.91, -3.14, 11.32], [-4.44, -2.29, 12.22], [-5.91, -1.4, 13.12], [-4.44, -3.69, 13.62], [-5.91, -4.59, 14.52], [-4.44, -0.9, 15.41], [-5.91, -3.19, 15.91], [-4.44, -2.29, 16.81], [-5.91, -1.4, 17.71], [-4.44, -3.69, 18.21], [-5.91, -4.59, 19.1], [-4.44, -0.86, 20.02], [-5.92, -3.16, 20.54], [-4.43, -2.31, 21.41], [-5.91, -1.28, 22.3], [-4.43, -3.48, 22.88], [-5.92, -4.66, 23.64], [-4.43, -0.56, 24.66], [-5.92, 1.71, 6.69], [-4.44, 2.21, 7.67], [-5.91, 3.41, 8.45], [-4.44, 1.0, 9.04], [-5.92, -0.03, 9.91], [-7.39, -5.44, 10.8], [-5.91, 1.45, 11.32], [-4.44, 2.29, 12.22], [-5.91, 3.19, 13.12], [-4.44, 0.9, 13.62], [-5.91, 0.0, 14.52], [-7.39, -5.49, 15.41], [-5.91, 1.4, 15.91], [-4.44, 2.29, 16.81], [-5.91, 3.19, 17.71], [-4.44, 0.9, 18.21], [-5.91, 0.0, 19.1], [-7.39, -5.45, 20.01], [-5.92, 1.43, 20.53], [-4.44, 2.27, 21.4], [-5.92, 3.3, 22.28], [-4.44, 1.12, 22.88], [-5.91, -0.06, 23.65], [-7.4, -5.21, 24.61], [-2.96, -2.87, 6.69], [-1.48, -2.38, 7.67], [-2.95, -1.17, 8.45], [-1.48, -3.58, 9.04], [-2.97, -4.62, 9.91], [-1.48, -0.85, 10.8], [-2.96, -3.14, 11.32], [-1.48, -2.29, 12.22], [-2.96, -1.4, 13.12], [-1.48, -3.69, 13.62], [-2.96, -4.59, 14.52], [-1.48, -0.9, 15.41], [-2.96, -3.19, 15.91], [-1.48, -2.29, 16.81], [-2.96, -1.4, 17.71], [-1.48, -3.69, 18.21], [-2.96, -4.59, 19.1], [-1.48, -0.86, 20.01], [-2.96, -3.16, 20.53], [-1.48, -2.31, 21.4], [-2.96, -1.28, 22.3], [-1.48, -3.48, 22.88], [-2.96, -4.65, 23.65], [-1.47, -0.53, 24.65], [-2.96, 1.71, 6.69], [-4.44, -6.96, 7.67], [-5.91, -5.76, 8.45], [-1.48, 1.0, 9.04], [-2.97, -0.03, 9.91], [-4.44, -5.44, 10.8], [-2.96, 1.45, 11.32], [-4.44, -6.88, 12.22], [-5.91, -5.98, 13.12], [-1.48, 0.9, 13.62], [-2.96, 0.0, 14.52], [-4.44, -5.49, 15.41], [-2.96, 1.4, 15.91], [-4.44, -6.88, 16.81], [-5.91, -5.98, 17.71], [-1.48, 0.9, 18.21], [-2.96, 0.0, 19.1], [-4.43, -5.45, 20.01], [-2.96, 1.43, 20.53], [-4.43, -6.9, 21.4], [-5.91, -5.87, 22.29], [-1.48, 1.11, 22.86], [-2.96, -0.06, 23.64], [-4.44, -5.13, 24.67], [-2.96, -7.46, 6.69], [-7.4, -2.38, 7.67], [-2.95, -5.76, 8.45], [-7.39, -3.58, 9.04], [-5.92, 4.55, 9.91], [-7.39, -0.85, 10.8], [-2.96, -7.72, 11.32], [-7.39, -2.29, 12.22], [-2.96, -5.98, 13.12], [-7.39, -3.69, 13.62], [0.0, 0.0, 14.52], [-7.39, -0.9, 15.41], [-2.96, -7.78, 15.91], [-7.39, -2.29, 16.81], [-2.96, -5.98, 17.71], [-7.39, -3.69, 18.21], [0.0, 0.0, 19.1], [-7.39, -0.86, 20.02], [-2.95, -7.74, 20.53], [-7.39, -2.31, 21.41], [-2.96, -5.87, 22.31], [-7.39, -3.47, 22.9], [-5.91, 4.52, 23.62], [-7.39, -0.54, 24.66], [-6.46, -2.21, 44.57], [-7.2, -4.51, 43.35], [-6.46, -2.21, 41.75], [-7.2, -4.51, 40.23], [-6.46, -2.21, 38.6], [-7.2, -4.51, 37.38], [-6.46, -2.22, 34.58], [-7.2, -4.51, 33.36], [-6.46, -2.21, 31.73], [-7.19, -4.51, 30.22], [-6.45, -2.21, 28.6], [-7.2, -4.5, 27.42], [-4.98, 2.37, 44.57], [-5.72, 0.08, 43.35], [-4.98, 2.37, 41.75], [-5.72, 0.08, 40.23], [-4.98, 2.37, 38.6], [-5.72, 0.08, 37.38], [-4.98, 2.37, 34.58], [-5.72, 0.08, 33.36], [-4.98, 2.37, 31.73], [-5.72, 0.08, 30.22], [-4.97, 2.38, 28.6], [-5.72, 0.08, 27.4], [-3.5, -8.33, 44.57], [-1.28, -1.45, 43.35], [-3.5, -8.33, 41.75], [-1.28, -1.45, 40.23], [-3.5, -8.33, 38.6], [-1.28, -1.45, 37.38], [-3.5, -8.33, 34.58], [-1.28, -1.45, 33.36], [-3.5, -8.33, 31.73], [-1.28, -1.45, 30.22], [-3.51, -8.33, 28.59], [-1.28, -1.46, 27.4], [-4.98, -5.27, 44.57], [-2.76, 1.61, 43.35], [-4.98, -5.27, 41.75], [-2.76, 1.61, 40.23], [-4.98, -5.27, 38.6], [-2.76, 1.61, 37.38], [-4.98, -5.27, 34.58], [-2.76, 1.61, 33.36], [-4.98, -5.27, 31.73], [-2.76, 1.61, 30.21], [-4.97, -5.27, 28.58], [-2.76, 1.61, 27.35], [-2.02, -3.74, 44.57], [-2.76, -6.04, 43.35], [-2.02, -3.74, 41.75], [-2.76, -6.04, 40.23], [-2.02, -3.74, 38.6], [-2.76, -6.04, 37.38], [-2.02, -3.75, 34.58], [-2.76, -6.04, 33.36], [-2.02, -3.74, 31.73], [-2.76, -6.04, 30.22], [-2.03, -3.75, 28.6], [-2.76, -6.05, 27.38], [-3.5, -0.68, 44.57], [-4.24, -2.98, 43.35], [-3.5, -0.68, 41.75], [-4.24, -2.98, 40.23], [-3.5, -0.69, 38.6], [-4.24, -2.98, 37.38], [-3.5, -0.69, 34.58], [-4.24, -2.98, 33.36], [-3.5, -0.69, 31.73], [-4.24, -2.98, 30.21], [-3.5, -0.68, 28.58], [-4.24, -2.97, 27.36]], "largest_force_eV_per_A": 0.036}, "notes_on_the_results": {"warnings": ["The Fermi level has reached r²SCAN's own conduction band, whose carriers hold it back, so the barriers are less sure. The edges are read just behind the relaxed atoms."]}, "run_times": ["structure search with the learned potential PET-MAD and D3 (192 atoms): 363 s on 16 vCPUs (AMD EPYC).", "r²SCAN+rVV10 potentials and edges of a bulk crystal in our DFT code (6 atoms): 4 s on 16 vCPUs (AMD EPYC).", "HSE06 band edges of a bulk crystal in our DFT code (6 atoms): 6 s on 16 vCPUs (AMD EPYC).", "r²SCAN+rVV10 relaxation of a slab in our DFT code, 3 runs (72 to 192 atoms): 55 to 678 s each on 16 vCPUs (AMD EPYC, Intel Xeon).", "r²SCAN+rVV10 single point of a slab in our DFT code (192 atoms): 451 s on 60 vCPUs (Intel Xeon).", "r²SCAN+rVV10 single point of a slab in our DFT code, 2 runs (72 to 120 atoms): 82 to 117 s each on 16 vCPUs (AMD EPYC, Intel Xeon)."]}